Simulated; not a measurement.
{"reaction": "Pt(CH3)2(cod) + H2O2 → Pt(CH3)(OOH)(cod) + CH4", "what": "Protolysis in the gas: the OOH of H2O2 takes the place of CH3 on Pt, and that leaves with its H.", "abbreviations": {"cod": "1,5-cyclooctadiene, C8H12"}, "about": "One reaction of two uncharged molecules in the gas. The first is a precursor for atomic layer or chemical vapour deposition, a fragment of one or the product of its earlier exchanges, and the other a co-reactant, etchant, by-product or radical that it may meet. Such reactions run where doses overlap, and are only analogues of those on a surface. The reaction was listed by rule, so the same pair may react faster in another way, and its molecules may never have been made. Each is taken as a monomer, though some, such as BH3 and many of Al's, dimerise. Formulas show which atoms are joined, and no multiple bonds.", "method": {"program": "PySCF 2.15.1, in Gaussian basis sets with density fitting. Elements beyond Kr have scalar-relativistic core potentials, and lighter ones no relativity.", "search": "The learned potential OrbMol-v2 searched each molecule's shapes, conformers and spins. It sought the path from random guesses with the bonds half made, and by drawing the free molecules together, and followed each saddle down on both sides. Isomers of one complex are taken to interconvert freely.", "structures": "The lowest few forms of each molecule and the lowest path's saddles were relaxed in ωB97X-D3(BJ), in def2-TZVP with def2-SVP on C and H. So were that path's intermediates, and the reactants' complex and the deepest one where the potential binds them by over 34 kJ/mol, in one whole spin. That functional also gave the harmonic vibrations (by finite differences), the dipoles, the Mayer bond orders and the Hirshfeld charges, whose free atoms are spherical, spin-restricted Hartree–Fock ones.", "energies": "Single points on those structures in def2-TZVPD, with no counterpoise correction. ωB97M-V is the main method, and each molecule has the spin that is lowest in it. Open shells are unrestricted, and so is a singlet saddle, pair's complex or molecule with a partly filled d shell, where ωB97X-D3(BJ) finds that lower. Those states were tested for stability only in that functional, from which the others start. The d⁰ molecules of Cr, Ru and Os were tested too, unless a doubt says otherwise, but are taken as open shells only where all four functionals prefer that by 8 kJ/mol or more, since exact exchange favours it. Other singlet molecules are restricted and untested. r²SCAN has no exact exchange, and usually puts barriers too low. Spin–orbit coupling is left out, but for the levels of free O, OH and halogen atoms, which are from separate first-order PBE0 runs in our DFT code.", "thermal_terms": "Ideal gases at 1 bar, of rigid rotors with unscaled harmonic vibrations, each in one conformer. The entropy of modes under about 100 cm⁻¹ is damped by Grimme's formula. All the methods share these terms.", "rates": "Transition-state theory from the free reactants over each saddle, with Eckart's tunnelling. That is in series with their meeting, as hard spheres 5 Å across, and with the products' parting, by detailed balance with such a meeting (or for a single product, with its falling apart at kT/h). They're forward rates, in the limit of high pressure, with any complex in a steady state. An error of 10 kJ/mol changes one eightfold at 300 °C. The shared entropies' error can be tenfold too, and isn't in the spread."}, "known_errors": ["Against measurements on small molecules, ωB97M-V missed three of our five marks. Its reaction enthalpies are off by 7 kJ/mol on average (8%) in 27 cases with no transition metal, which passed, and by 20 (24%) in 14 with one, which missed. Its 16 rates of abstraction are off threefold on average, which passed. Its 12 other rates are off twentyfold, and their changes between like cases by 106%, which missed. The worst are its only two of transition metals: Ti(NMe2)4 with NH3 is ten million times too slow, for no known reason, and Fe(CO)4 with H2, which changes spin, 20,000 times too fast. Its 20 activation energies are off by 7 kJ/mol (42%), which missed. In that order CCSD(T), which lacks that Ti case, is off by 6%, 16%, elevenfold, eightfold and 21%. Four more cases have no calculated rate. Nearly all the rates are of silanes and germanes, and none is of Mo, W, Ru, Rh or Ir, nor of an exchange between centres, a silylation, an addition to an oxo or a transfer of O.", "In 47 random cases with a rate, most of them small, a separate search from other random starts gave one over ten times higher in 1 (2%), by 300,000 times, and over ten times lower in 2.", "DFT refines only the potential's lowest saddle for a stage, unless that fails. "], "molecules": {"Pt(CH3)2(cod)": {"spin": "singlet", "reacting_bonds": ["Pt–C 2.06 Å, order 0.93"], "charges_e": ["Pt +0.36"], "dipole_D": 3.82, "symmetry_number": 2}, "H2O2": {"spin": "singlet", "reacting_bonds": ["H–O 0.97 Å, order 0.98"], "dipole_D": 1.85, "symmetry_number": 2}, "Pt(CH3)(OOH)(cod)": {"spin": "singlet", "reacting_bonds": ["Pt–O 1.98 Å, order 0.69; summed over that group's 2 donor atoms, 0.72"], "charges_e": ["Pt +0.43"], "dipole_D": 4.38, "symmetry_number": 1}, "CH4": {"spin": "singlet", "reacting_bonds": ["H–C 1.10 Å, order 1.00"], "dipole_D": 0.0, "symmetry_number": 12}}, "reaction_enthalpy_at_298_K_kJ_mol": {"ωB97M-V": -49.5, "PW6B95-D3(BJ)": -56.4, "PBE0-D3(BJ)": -48.5, "r²SCAN-D4": -68.0, "range": "19.5 kJ/mol, 35% of their mean size", "signs": "agree"}, "of_which_zero_point_kJ_mol": -1.4, "reaction_entropy_at_298_K_J_mol_K": -22.2, "ωB97M-V_reaction_free_energy_at_1_bar_kJ_mol": {"100 °C": -41.0, "200 °C": -38.6, "300 °C": -36.0, "400 °C": -33.5}, "paths": [{"whole_spin": "singlet", "tries": 212, "path": "The lowest found. A lower one may exist.", "stages": [{"saddle_between": "the reactants' complex and the products' complex, by descents on the potential, whose saddle is like this one", "imaginary_mode_cm-1": "1289i", "enthalpy_over_the_free_reactants_at_298_K_kJ_mol": {"ωB97M-V": 106.6, "PW6B95-D3(BJ)": 107.9, "PBE0-D3(BJ)": 100.2, "r²SCAN-D4": 84.7, "range": "23.2 kJ/mol, 23% of their mean size", "signs": "agree"}, "of_which_zero_point_kJ_mol": -6.1, "entropy_at_298_K_J_mol_K": -170.3, "parting": ["Pt–C 2.36 Å, order 0.48", "H–O 1.29 Å, order 0.37"], "forming": ["Pt–O 2.37 Å, order 0.22; summed over that group's 2 donor atoms, 0.25", "H–C 1.35 Å, order 0.51"], "charge_on_the_first_reactants_atoms_e": 0.23, "structure_Å": "Pt 0.00 0.00 0.00; C 1.65 1.05 -1.32; H 2.71 0.73 -1.30; H 1.53 1.79 -0.51; H 1.44 1.59 -2.25; C -1.37 0.88 -1.23; H -1.34 0.36 -2.19; H -2.40 0.84 -0.83; H -1.11 1.94 -1.39; C -1.47 -0.60 1.35; H -2.43 -0.69 0.83; C -1.03 0.74 1.63; H -1.70 1.54 1.33; C -0.11 1.13 2.77; H -0.69 1.21 3.71; H 0.26 2.15 2.55; C 1.09 0.19 2.96; H 0.83 -0.65 3.63; H 1.91 0.73 3.45; C 1.60 -0.37 1.64; H 2.49 0.11 1.22; C 1.23 -1.58 1.11; H 1.84 -1.99 0.29; C 0.18 -2.52 1.67; H 0.63 -3.15 2.46; H -0.09 -3.20 0.85; C -1.09 -1.82 2.18; H -0.98 -1.53 3.24; H -1.92 -2.54 2.16; O 1.52 -2.24 -1.81; H 1.65 -2.51 -2.73; O 0.50 -1.24 -1.96; H 1.09 -0.12 -1.68"}], "lowest_complexes_found": [{"what": "the reactants' complex", "enthalpy_over_the_free_reactants_at_298_K_kJ_mol": {"ωB97M-V": -31.0, "PW6B95-D3(BJ)": -27.8, "PBE0-D3(BJ)": -30.3, "r²SCAN-D4": -32.7, "range": "4.9 kJ/mol, 16% of their mean size", "signs": "agree"}, "entropy_at_298_K_J_mol_K": -135.7, "parting": ["Pt–C 2.06 Å, order 0.97", "H–O 0.98 Å, order 0.85"], "forming": ["Pt–O 3.33 Å, order 0.05; summed over that group's 2 donor atoms, 0.08", "H–C 2.73 Å, order 0.00"], "charge_on_the_first_reactants_atoms_e": 0.05}]}], "rates": {"°C": [100, 200, 300, 400], "log10_rate_constant_cm3_per_molecule_and_s": {"ωB97M-V": [-29.7, -26.6, -24.5, -23.0], "PW6B95-D3(BJ)": [-29.9, -26.8, -24.6, -23.1], "PBE0-D3(BJ)": [-28.8, -25.9, -23.9, -22.5], "r²SCAN-D4": [-26.6, -24.2, -22.5, -21.3], "range": [3.3, 2.6, 2.1, 1.8]}, "ωB97M-V_log10_chance_per_collision": [-20.3, -17.3, -15.2, -13.7], "ωB97M-V_limited_at_300_°C_by": "a saddle", "ωB97M-V_tunnelling_factor_at_the_highest_saddle": [3.6, 2.1, 1.6, 1.4]}, "run_times": ["search over shapes, conformers and spins, with the learned potential OrbMol-v2, 2 runs (28 to 29 atoms): 180 to 230 s each on 16 vCPUs (AMD EPYC).", "ωB97X-D3(BJ) relaxations and vibrations, and single points in four functionals, in PySCF (29 atoms): 2,460 s on 8 vCPUs (AMD EPYC).", "search over shapes, conformers and spins, with the learned potential OrbMol-v2, 2 runs (4 to 5 atoms): 9 to 14 s each on 4 vCPUs (AMD EPYC, Intel Xeon).", "ωB97X-D3(BJ) relaxations and vibrations, and single points in four functionals, in PySCF, 2 runs (4 to 5 atoms): 15 to 23 s each on 4 vCPUs (AMD EPYC).", "ωB97X-D3(BJ) relaxations and vibrations, and single points in four functionals, in PySCF (28 atoms): 3,227 s on 16 vCPUs (AMD EPYC).", "search for a reaction's path, with the learned potential OrbMol-v2, 2 runs (33 atoms): 2,235 to 3,637 s each on 16 vCPUs (AMD EPYC).", "ωB97X-D3(BJ) saddle search and vibrations, and single points in four functionals, in PySCF (33 atoms): 3,511 s on 16 vCPUs (AMD EPYC).", "ωB97X-D3(BJ) relaxation of a complex, its vibrations, and single points in four functionals, in PySCF (33 atoms): 6,546 s on 16 vCPUs (AMD EPYC)."]}